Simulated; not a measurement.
{"formula": "Ge3O4", "space_group": "P4_2/mbc", "property": "infrared spectrum", "method": {"name": "r²SCAN, from the harmonic vibrations at Γ and the Born charges", "program": "dft", "known_error": "In our tests of r²SCAN on 200 measured infrared and Raman lines of 41 crystals, half of the frequencies were within 1.6% and nine in ten within 7%, soft ones worst, but no intensity was compared with a measurement."}, "notes": ["By symmetry, the optical modes are 5A1g + 7B1g + 5B2g + 9Eg, seen in Raman spectra alone; 4A2u + 12Eu, seen in infrared spectra alone; and 3A1u + 7A2g + 5B1u + 3B2u, seen in neither.", "Only a few kinds of bond are examined in naming a mode's motion, so it may also stretch others.", "The lines are at their harmonic, transverse frequencies. Stability away from Γ wasn't calculated. Intensities are areas, averaged over directions and for a mole of the formula as it's written. A relative one has the largest as 100, and is null where symmetry forbids the line. Brackets give the direction of the field that is absorbed. Only the main shares of the kinetic energy are given.", "The remaining notes are on the crystal's structure and ground state.", "The gap in r²SCAN is typically 20 to 30% too narrow, by our tests."], "caution": "The crystal's structure or ground state is in some doubt; see the notes after the results.", "values": {"infrared_active_lines": 16, "strongest_line_cm-1": 450, "its_intensity_km_per_mol": 2018, "total_intensity_km_per_mol": 6237, "highest_polar_longitudinal_frequency_cm-1": 680, "lines": [{"frequency_cm-1": 78, "symmetry": "Eg", "relative_intensity": null, "raman_active": true, "kinetic_energy": "Ge 87%"}, {"frequency_cm-1": 88, "symmetry": "B1u", "relative_intensity": null, "raman_active": false, "kinetic_energy": "Ge 86%"}, {"frequency_cm-1": 99, "symmetry": "B1g", "relative_intensity": null, "raman_active": true, "kinetic_energy": "Ge 74%, O 26%"}, {"frequency_cm-1": 111, "symmetry": "Eu (⊥ c)", "relative_intensity": 4, "raman_active": false, "kinetic_energy": "Ge 84%, O 16%"}, {"frequency_cm-1": 128, "symmetry": "A2g", "relative_intensity": null, "raman_active": false, "kinetic_energy": "Ge 90%"}, {"frequency_cm-1": 132, "symmetry": "Eu (⊥ c)", "relative_intensity": 2, "raman_active": false, "kinetic_energy": "Ge 93%"}, {"frequency_cm-1": 137, "symmetry": "B1u", "relative_intensity": null, "raman_active": false, "kinetic_energy": "Ge 79%, O 21%"}, {"frequency_cm-1": 139, "symmetry": "B1g", "relative_intensity": null, "raman_active": true, "kinetic_energy": "Ge 99%"}, {"frequency_cm-1": 139, "symmetry": "Eg", "relative_intensity": null, "raman_active": true, "kinetic_energy": "Ge 91%"}, {"frequency_cm-1": 141, "symmetry": "A2u (∥ c)", "relative_intensity": 1, "raman_active": false, "kinetic_energy": "Ge 78%, O 22%"}, {"frequency_cm-1": 153, "symmetry": "A1g", "relative_intensity": null, "raman_active": true, "kinetic_energy": "Ge 99%"}, {"frequency_cm-1": 158, "symmetry": "A2g", "relative_intensity": null, "raman_active": false, "kinetic_energy": "Ge 78%, O 22%"}, {"frequency_cm-1": 169, "symmetry": "Eu (⊥ c)", "relative_intensity": 4, "raman_active": false, "kinetic_energy": "Ge 93%"}, {"frequency_cm-1": 172, "symmetry": "B2g", "relative_intensity": null, "raman_active": true, "kinetic_energy": "Ge 91%"}, {"frequency_cm-1": 183, "symmetry": "Eg", "relative_intensity": null, "raman_active": true, "kinetic_energy": "Ge 64%, O 36%"}, {"frequency_cm-1": 215, "symmetry": "B2u", "relative_intensity": null, "raman_active": false, "kinetic_energy": "Ge 99%"}, {"frequency_cm-1": 220, "symmetry": "Eu (⊥ c)", "relative_intensity": 1, "raman_active": false, "kinetic_energy": "Ge 62%, O 38%"}, {"frequency_cm-1": 220, "symmetry": "A1u", "relative_intensity": null, "raman_active": false, "kinetic_energy": "Ge 99%"}, {"frequency_cm-1": 229, "symmetry": "B1u", "relative_intensity": null, "raman_active": false, "kinetic_energy": "O 94%"}, {"frequency_cm-1": 237, "symmetry": "Eg", "relative_intensity": null, "raman_active": true, "kinetic_energy": "O 57%, Ge 43%"}, {"frequency_cm-1": 239, "symmetry": "A1g", "relative_intensity": null, "raman_active": true, "kinetic_energy": "Ge 87%"}, {"frequency_cm-1": 243, "symmetry": "A2u (∥ c)", "relative_intensity": 4, "raman_active": false, "kinetic_energy": "O 82%, Ge 18%"}, {"frequency_cm-1": 246, "symmetry": "B2g", "relative_intensity": null, "raman_active": true, "kinetic_energy": "Ge 92%"}, {"frequency_cm-1": 263, "symmetry": "Eu (⊥ c)", "relative_intensity": 41, "raman_active": false, "kinetic_energy": "Ge 66%, O 34%"}, {"frequency_cm-1": 274, "symmetry": "A2g", "relative_intensity": null, "raman_active": false, "kinetic_energy": "O 76%, Ge 24%"}, {"frequency_cm-1": 288, "symmetry": "Eg", "relative_intensity": null, "raman_active": true, "kinetic_energy": "Ge 98%"}, {"frequency_cm-1": 291, "symmetry": "B1g", "relative_intensity": null, "raman_active": true, "kinetic_energy": "O 71%, Ge 29%"}, {"frequency_cm-1": 332, "symmetry": "Eu (⊥ c)", "relative_intensity": 4, "raman_active": false, "kinetic_energy": "O 72%, Ge 28%"}, {"frequency_cm-1": 340, "symmetry": "A1g", "relative_intensity": null, "raman_active": true, "kinetic_energy": "O 89%"}, {"frequency_cm-1": 376, "symmetry": "B1g", "relative_intensity": null, "raman_active": true, "kinetic_energy": "O 100%"}, {"frequency_cm-1": 393, "symmetry": "Eu (⊥ c)", "relative_intensity": 8, "raman_active": false, "kinetic_energy": "O 91%"}, {"frequency_cm-1": 402, "symmetry": "A1u", "relative_intensity": null, "raman_active": false, "kinetic_energy": "O 99%", "motion": "stretches Ge–O"}, {"frequency_cm-1": 405, "symmetry": "B2g", "relative_intensity": null, "raman_active": true, "kinetic_energy": "O 90%"}, {"frequency_cm-1": 408, "symmetry": "Eu (⊥ c)", "relative_intensity": 76, "raman_active": false, "kinetic_energy": "O 52%, Ge 48%"}, {"frequency_cm-1": 409, "symmetry": "B1g", "relative_intensity": null, "raman_active": true, "kinetic_energy": "Ge 85%"}, {"frequency_cm-1": 417, "symmetry": "Eg", "relative_intensity": null, "raman_active": true, "kinetic_energy": "O 100%", "motion": "stretches Ge–O"}, {"frequency_cm-1": 419, "symmetry": "A2g", "relative_intensity": null, "raman_active": false, "kinetic_energy": "O 63%, Ge 37%"}, {"frequency_cm-1": 429, "symmetry": "Eu (⊥ c)", "relative_intensity": 5, "raman_active": false, "kinetic_energy": "O 98%", "motion": "stretches Ge–O"}, {"frequency_cm-1": 431, "symmetry": "B1u", "relative_intensity": null, "raman_active": false, "kinetic_energy": "O 79%, Ge 21%", "motion": "stretches Ge–O"}, {"frequency_cm-1": 434, "symmetry": "A2g", "relative_intensity": null, "raman_active": false, "kinetic_energy": "Ge 57%, O 43%"}, {"frequency_cm-1": 450, "symmetry": "A2u (∥ c)", "relative_intensity": 100, "raman_active": false, "kinetic_energy": "O 81%, Ge 19%", "motion": "stretches Ge–O"}, {"frequency_cm-1": 457, "symmetry": "B2u", "relative_intensity": null, "raman_active": false, "kinetic_energy": "O 100%", "motion": "stretches Ge–O"}, {"frequency_cm-1": 460, "symmetry": "Eg", "relative_intensity": null, "raman_active": true, "kinetic_energy": "O 92%", "motion": "stretches Ge–O"}, {"frequency_cm-1": 474, "symmetry": "A1g", "relative_intensity": null, "raman_active": true, "kinetic_energy": "O 98%", "motion": "stretches Ge–O"}, {"frequency_cm-1": 504, "symmetry": "Eg", "relative_intensity": null, "raman_active": true, "kinetic_energy": "O 95%", "motion": "stretches Ge–O"}, {"frequency_cm-1": 513, "symmetry": "A2u (∥ c)", "relative_intensity": 2, "raman_active": false, "kinetic_energy": "O 93%", "motion": "stretches Ge–O"}, {"frequency_cm-1": 527, "symmetry": "B1u", "relative_intensity": null, "raman_active": false, "kinetic_energy": "O 92%", "motion": "stretches Ge–O"}, {"frequency_cm-1": 527, "symmetry": "Eu (⊥ c)", "relative_intensity": 43, "raman_active": false, "kinetic_energy": "O 79%, Ge 21%", "motion": "stretches Ge–O"}, {"frequency_cm-1": 561, "symmetry": "A2g", "relative_intensity": null, "raman_active": false, "kinetic_energy": "O 91%", "motion": "stretches Ge–O"}, {"frequency_cm-1": 564, "symmetry": "B2g", "relative_intensity": null, "raman_active": true, "kinetic_energy": "O 97%", "motion": "stretches Ge–O"}, {"frequency_cm-1": 588, "symmetry": "Eg", "relative_intensity": null, "raman_active": true, "kinetic_energy": "O 97%", "motion": "stretches Ge–O"}, {"frequency_cm-1": 597, "symmetry": "Eu (⊥ c)", "relative_intensity": 0, "raman_active": false, "kinetic_energy": "O 87%", "motion": "stretches Ge–O"}, {"frequency_cm-1": 611, "symmetry": "B1g", "relative_intensity": null, "raman_active": true, "kinetic_energy": "O 88%", "motion": "stretches Ge–O"}, {"frequency_cm-1": 622, "symmetry": "Eu (⊥ c)", "relative_intensity": 13, "raman_active": false, "kinetic_energy": "O 95%", "motion": "stretches Ge–O"}, {"frequency_cm-1": 634, "symmetry": "B2u", "relative_intensity": null, "raman_active": false, "kinetic_energy": "O 99%", "motion": "stretches Ge–O"}, {"frequency_cm-1": 648, "symmetry": "B1g", "relative_intensity": null, "raman_active": true, "kinetic_energy": "O 98%", "motion": "stretches Ge–O"}, {"frequency_cm-1": 649, "symmetry": "A1u", "relative_intensity": null, "raman_active": false, "kinetic_energy": "O 100%", "motion": "stretches Ge–O"}, {"frequency_cm-1": 691, "symmetry": "A1g", "relative_intensity": null, "raman_active": true, "kinetic_energy": "O 98%", "motion": "stretches Ge–O"}, {"frequency_cm-1": 696, "symmetry": "B2g", "relative_intensity": null, "raman_active": true, "kinetic_energy": "O 97%", "motion": "stretches Ge–O"}, {"frequency_cm-1": 704, "symmetry": "A2g", "relative_intensity": null, "raman_active": false, "kinetic_energy": "O 95%", "motion": "stretches Ge–O"}]}, "structure": {"cell": {"a": 8.042, "c": 5.641}, "sites": [["Ge", "4d", 0, 0.5, 0.25], ["Ge", "8h", 0.148, 0.1674, 0], ["O", "8g", 0.3317, 0.8317, 0.25], ["O", "8h", 0.1023, 0.6203, 0]], "relaxed_in": "r²SCAN", "starting_structure": "a guess, made by putting other elements into another crystal's structure, and relaxing or resizing it with learned potentials"}, "ground_state": {"method": "r²SCAN", "program": "dft", "energy_above_hull_meV_per_atom": 100, "magnetic_order": "none"}, "notes_on_the_results": {"notes": ["The Born charges, as means over directions and each element's atoms, are 3.20 for Ge and −2.40 for O. A line's dipole needn't follow from the mean Born charges, since their principal values run from 2.39 to 4.33 for Ge and from −3.77 to −1.03 for O.", "The remaining notes are on the crystal's structure and ground state.", "The crystal's relaxation began in space group Pbam with 28 atoms in the primitive cell, and ended within 0.03 Å of the higher symmetry of space group P4_2/mbc.", "Learned potentials relaxed some other structures of this formula and put them higher, and DFT didn't calculate them, so one may still be lower."]}, "run_times": {"this_property": ["r²SCAN DFPT Γ-point phonons, permittivity and Born charges with their ground state (28 atoms, 48 k-points, further k-points of its own for the field's response): 97 s on 16 vCPUs (AMD EPYC)."]}}